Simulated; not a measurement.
{"series": "Paramagnetic pairs with C on a site of O in α-quartz SiO₂, at the charge -1", "what_changes": "its partner (a small v is a vacancy)", "about": "These values are gathered from the members' own records, and the series may have further members that aren't given here. A pair of members is compared in the methods that have both. The methods disagree on it if two put it in opposite orders, each by more than any stated margin, and it's otherwise too close to tell if one is within that margin. Signs are counted likewise. A percentage is null where the mean size is within the margin. Agreement between methods doesn't show that they're right.", "quantities": [{"quantity": "the principal hyperfine coupling of ¹⁷O, for the shell and along the axis where it's largest in HSE06, in MHz", "methods_and_checks": ["These are calculated by DFT in VASP, in HSE06, a dielectric-dependent PBE0, r²SCAN and PBEsol, all at HSE06's static structure, with no spin–orbit coupling. Even in the hybrids, a small isotropic part can be off by tens of per cent or more for that reason, as each record's tests on radicals show. Each cell has one k-point. For the same spin density a coupling goes as 1/S. Against measured couplings, HSE06's median error in size was 7% for nuclei other than transition-metal guests' own, which passed our check, and 39% for those, which missed it: d³ and d⁵ ions were too small, and the d⁷ and d⁸ ions of Co, Ni and Cu too large."], "members": [{"member": "B_Si, S = 1", "HSE06": -21.4, "DD-PBE0": -21.6, "r²SCAN": -23.3, "PBEsol": -21.4}, {"member": "C_O, S = 1/2", "HSE06": -26.9, "DD-PBE0": -25.9, "r²SCAN": -29.3, "PBEsol": -29.0}, {"member": "C_Si, S = 1/2", "note": "never the lowest charge", "HSE06": -31.6, "DD-PBE0": -31.7, "r²SCAN": -33.6, "PBEsol": -32.0}, {"member": "Ga_Si, S = 1", "HSE06": -14.6, "DD-PBE0": -14.5, "r²SCAN": -16.2, "PBEsol": -14.7}, {"member": "Ge_Si, S = 1/2", "HSE06": -21.5, "DD-PBE0": -21.1, "r²SCAN": -23.8, "PBEsol": -22.3}, {"member": "Mg_Si, S = 1/2", "HSE06": -44.6, "DD-PBE0": -45.6, "r²SCAN": -58.7, "PBEsol": -40.3}, {"member": "Sn_Si, S = 1/2", "HSE06": -19.6, "DD-PBE0": -20.0, "r²SCAN": -22.0, "PBEsol": -19.3}], "agreement": {"margin": 1.0, "all methods": {"on_each_member's_sign": {"agree": 7, "disagree": 0}, "on_each_pair's_order": {"agree": 20, "disagree": 0, "too_close_to_tell": 1}}, "DD-PBE0 against HSE06": {"on_each_member's_sign": {"agree": 7, "disagree": 0}, "on_each_pair's_order": {"agree": 20, "disagree": 0, "too_close_to_tell": 1}, "mean_difference": -0.0286, "mean_absolute_difference_as_percent_of_the_mean_size": 1.8, "mean_absolute_difference_in_changes_between_members_as_percent_of_their_mean_size": 6.6}, "r²SCAN against HSE06": {"on_each_member's_sign": {"agree": 7, "disagree": 0}, "on_each_pair's_order": {"agree": 20, "disagree": 0, "too_close_to_tell": 1}, "mean_difference": -3.81, "mean_absolute_difference_as_percent_of_the_mean_size": 14.8, "mean_absolute_difference_in_changes_between_members_as_percent_of_their_mean_size": 32.6}, "PBEsol against HSE06": {"on_each_member's_sign": {"agree": 7, "disagree": 0}, "on_each_pair's_order": {"agree": 20, "disagree": 0, "too_close_to_tell": 1}, "mean_difference": 0.171, "mean_absolute_difference_as_percent_of_the_mean_size": 4.4, "mean_absolute_difference_in_changes_between_members_as_percent_of_their_mean_size": 18.2}}}, {"quantity": "the principal hyperfine coupling of ²⁹Si, for the shell and along the axis where it's largest in HSE06, in MHz", "methods_and_checks": ["These are calculated by DFT in VASP, in HSE06, a dielectric-dependent PBE0, r²SCAN and PBEsol, all at HSE06's static structure, with no spin–orbit coupling. Even in the hybrids, a small isotropic part can be off by tens of per cent or more for that reason, as each record's tests on radicals show. Each cell has one k-point. For the same spin density a coupling goes as 1/S. Against measured couplings, HSE06's median error in size was 7% for nuclei other than transition-metal guests' own, which passed our check, and 39% for those, which missed it: d³ and d⁵ ions were too small, and the d⁷ and d⁸ ions of Co, Ni and Cu too large."], "members": [{"member": "B_Si, S = 1", "HSE06": 33.6, "DD-PBE0": 38.4, "r²SCAN": 38.2, "PBEsol": 28.0}, {"member": "C_O, S = 1/2", "HSE06": 29.1, "DD-PBE0": 33.0, "r²SCAN": 28.2, "PBEsol": 23.8}, {"member": "C_Si, S = 1/2", "note": "never the lowest charge", "HSE06": 51.2, "DD-PBE0": 57.1, "r²SCAN": 52.1, "PBEsol": 44.7}, {"member": "Ga_Si, S = 1", "HSE06": 25.1, "DD-PBE0": 29.2, "r²SCAN": 28.5, "PBEsol": 20.5}, {"member": "Ge_Si, S = 1/2", "HSE06": 49.2, "DD-PBE0": 52.6, "r²SCAN": 50.0, "PBEsol": 45.7}, {"member": "Mg_Si, S = 1/2", "HSE06": 54.0, "DD-PBE0": 60.6, "r²SCAN": 54.1, "PBEsol": 46.0}, {"member": "Sn_Si, S = 1/2", "HSE06": 44.9, "DD-PBE0": 48.0, "r²SCAN": 44.9, "PBEsol": 42.8}], "agreement": {"margin": 1.0, "all methods": {"on_each_member's_sign": {"agree": 7, "disagree": 0}, "on_each_pair's_order": {"agree": 18, "disagree": 0, "too_close_to_tell": 3}}, "DD-PBE0 against HSE06": {"on_each_member's_sign": {"agree": 7, "disagree": 0}, "on_each_pair's_order": {"agree": 21, "disagree": 0}, "mean_difference": 4.54, "mean_absolute_difference_as_percent_of_the_mean_size": 11.1, "mean_absolute_difference_in_changes_between_members_as_percent_of_their_mean_size": 11.2}, "r²SCAN against HSE06": {"on_each_member's_sign": {"agree": 7, "disagree": 0}, "on_each_pair's_order": {"agree": 20, "disagree": 0, "too_close_to_tell": 1}, "mean_difference": 1.27, "mean_absolute_difference_as_percent_of_the_mean_size": 3.7, "mean_absolute_difference_in_changes_between_members_as_percent_of_their_mean_size": 16.5}, "PBEsol against HSE06": {"on_each_member's_sign": {"agree": 7, "disagree": 0}, "on_each_pair's_order": {"agree": 19, "disagree": 0, "too_close_to_tell": 2}, "mean_difference": -5.09, "mean_absolute_difference_as_percent_of_the_mean_size": 12.4, "mean_absolute_difference_in_changes_between_members_as_percent_of_their_mean_size": 16.9}}}]}